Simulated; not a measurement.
{"formula": "Ac2CuP2O", "space_group": "C2/m", "property": "Bader charges", "method": {"name": "r²SCAN, with Bader's analysis of the density", "program": "our DFT code", "known_error": "In our tests on over 100 crystals, our DFT code's and VASP's mean charges of an element differed by 0.01 e in the median, and by about 0.3 e at most, in perchlorates, where our DFT code's match a calculation with all the electrons."}, "notes": ["Sites are numbered by element in the order of the structure's list, and are given only where an element's atoms differ by 0.05 e or more.", "A Bader charge is not an oxidation state: in a salt it's usually smaller, and in an alloy it also counts how the atoms share the space.", "Our own script averages the atoms' charges, and gives any maximum of the density on a bond between two like atoms of a non-metal or metalloid to those atoms.", "The values leave out spin–orbit coupling.", "The remaining notes are on the crystal's structure and ground state.", "r²SCAN puts Cu's and Ag's filled d levels too high, so such a compound's gap is typically 0.6 to 1.1 eV too narrow, and can close."], "structure": {"cell": {"a": 15.613, "b": 4.236, "c": 10.321, "beta": 128.99}, "sites": [["Ac", "4i", 0.1265, 0, 0.4496], ["Ac", "4i", 0.1733, 0, 0.1118], ["Cu", "4i", 0.4073, 0, 0.1937], ["P", "4i", 0.1414, 0, 0.7727], ["P", "4i", 0.4686, 0, 0.8671], ["O", "4i", 0.2754, 0, 0.4212]], "relaxed_in": "r²SCAN", "starting_structure": "a guess, made by putting other elements into another crystal's structure, and relaxing or resizing it with learned potentials"}, "values": {"mean_charges_e": {"Ac": 1.99, "Cu": 0.04, "P": -1.29, "O": -1.45}, "charges_of_unlike_sites_e": {"Ac1": 2.08, "Ac2": 1.9, "P1": -1.44, "P2": -1.13}, "mean_basin_volumes_Å3": {"Ac": 23.6, "Cu": 16.8, "P": 26.9, "O": 14.8}}, "ground_state": {"method": "r²SCAN", "program": "our DFT code", "energy_above_hull_meV_per_atom": 0, "magnetic_order": "none"}, "run_times": {"this_property": ["Our DFT code, r²SCAN single point with Bader charges (12 atoms, 135 k-points): 31 s on 4 vCPUs (AMD EPYC)."]}}